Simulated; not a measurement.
{"formula": "Cs3RbPo2", "space_group": "P-4m2", "property": "band gap", "method": {"name": "HSE06, without phonons or spin–orbit coupling, but for the values that name the coupling", "program": "dft", "known_error": "We have no test against measurement on compounds of Po or At, and in our tests on 56 of Tl, Pb or Bi, HSE06 without spin–orbit coupling missed the measured gap by 0.5 eV on average, and was usually too wide."}, "notes": ["The change that spin–orbit coupling makes to the gap is from HSE06 made self-consistent with it.", "In our tests on 16 gaps under 4 eV, HSE06 with the coupling was 0.2 eV narrower than measured on average, and it can be 1 eV narrower in an ionic crystal.", "The remaining notes are on the crystal's structure and ground state.", "Nearly all the compounds of Po from which the hull is built are copies of like elements' compounds, so a missing competing phase is likelier than usual."], "structure": {"cell": {"a": 6.33, "c": 8.949}, "sites": [["Cs", "1a", 0, 0, 0], ["Cs", "1b", 0.5, 0.5, 0], ["Cs", "1c", 0.5, 0.5, 0.5], ["Rb", "1d", 0, 0, 0.5], ["Po", "2g", 0, 0.5, 0.2563]], "relaxed_in": "r²SCAN+rVV10", "starting_structure": "a guess, made by putting other elements into another crystal's structure, with its cell estimated from like compounds, by learned potentials and a fit to DFT's volumes"}, "values": {"band_gap_eV": 2.09, "gap_type": "indirect", "valence_top_at": "M", "conduction_bottom_at": "Γ", "least_direct_gap_eV": 2.16, "least_direct_gap_at": "Γ", "band_gap_with_spin_orbit_eV": 1.55, "gap_type_with_spin_orbit": "indirect, but nearly direct", "least_direct_gap_with_spin_orbit_eV": 1.57}, "ground_state": {"method": "r²SCAN+rVV10", "program": "dft", "energy_above_hull_meV_per_atom": 36, "band_gap_eV": 1.65, "band_gap_with_spin_orbit_eV": 1.18, "magnetic_order": "none"}, "run_times": {"this_property": ["HSE06 single point with band energies, 2 runs (6 atoms, bands at 1 k-point): 13 s (18 k-points) and 27 s (32 k-points) on 16 vCPUs (Intel Xeon).", "HSE06+SOC single point with band energies (6 atoms, 18 k-points, bands at 1 k-point): 4.1 min on 16 vCPUs (Intel Xeon).", "Together these used 76 vCPU-minutes."]}}